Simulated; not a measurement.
{"material": "I4₁/amd YSi₂(001) on P4₂/mnm FeF₂(001)", "family": "metals on semiconductors and insulators", "design": {"substrate": "FeF2", "film": "YSi2", "fit": 1}, "method": "One abrupt interface between two stoichiometric slabs in vacuum, at 0 K, with the film strained to the substrate. Indices are on the axes of each space group's standard setting. Each crystal was relaxed beforehand in r²SCAN+rVV10 in VASP. The learned potential PET-MAD ranked its faces and endings, and with D3 chose the arrangement, and but for magnetic metals and some other magnets set the film's thinning and inner displacements and each slab's far face, which DFT holds as they are. r²SCAN+rVV10 in our DFT code (PAW, 480 eV, dipole correction) relaxed up to 6 Å on each side of the interface, and the same atoms of each slab alone, for up to three pairs of endings. The values are those of the pair with the highest work of separation less the cost of its two cuts, which is the potential's less what the bare slabs gain in DFT. Band edges are those of the unstrained bulk crystals in HSE06, plus any spin–orbit shift from r²SCAN in VASP, lined up by the atoms' potentials in each slab's middle, and followed to the interface along any field there.", "check_against_measurements": {"summary": "The barriers were compared with published measurements on 249 pairs, whatever face was measured and with a pair's two barriers related by its measured gap, and were 0.45 eV off for electrons and 0.53 for holes (root mean square), with the largest misses on wide gaps. Their differences between two substrates under one metal beat predicting none, though for electrons only narrowly without the gaps of over 5 eV, but those between two metals on one substrate didn't: they were 0.44 eV off against 0.38, though 70% of those measured at 0.2 eV or more had the right sign. The works were compared with those of 62 pairs, mostly from liquid drops on ceramics or glass and then raised by 28% (the median by which the solid metals' calculated surface energies exceed their liquids' measured surface tensions), and were 0.76 J/m² too high on average, most of all on nitrides, SiC and diamond, and their differences were worse than predicting none (1.04 against 0.54 J/m²). The dipole is unchecked. Where two metals' barriers were calculated to differ by 0.65 eV or more, the measured difference was typically a third of that, so a ranking of metals is the calculation's, and may not hold in real contacts. The 25 electron barriers that were calculated at 0.6 eV or less, with 1.5 eV or more for holes, were 0.5 eV too low on average. About a fifth of the library was added after this comparison: most of its magnets, ordered alloys and semimetals, every crystal of over 24 atoms, and those with Pr, Nd or a noble gas. Eleven electron barriers with those metals, seven of them Cr's, were then 0.77 eV off, or 0.43 without Cr on BN, which was 2.2 eV too low. Three more were stopped unfinished.", "properties": {"electron barrier": {"bar": "missed, with an error in a change of substrate of 0.63 eV, against a bar of 0.40 and 1.31 for predicting no change", "least_change_taken_as_resolved": "0.65 eV"}, "hole barrier": {"bar": "missed, with an error in a change of substrate of 0.80 eV, against a bar of 0.40 and 1.71 for predicting no change", "least_change_taken_as_resolved": "0.8 eV"}}, "failed": {"a barrier's change between two metals on one substrate": "an error of 0.44 eV, against a bar of 0.40 and 0.38 for predicting no change", "work of separation": "an error in a change of 1.04 J/m², against a bar of 0.45 and 0.54 for predicting no change"}}, "known_limit": "Against measurements of liquid metals on crystals with a gap, this method's works of separation did worse than predicting no change. They are those of ideal, clean faces, and can be many times the measured ones, above all on diamond, SiC and nitrides.", "warnings": ["HSE06 can miss a magnet's gap by over 1 eV. It makes those of iron(III)'s and chromium(III)'s oxides too wide, and those of manganese(II)'s compounds too narrow.", "Nothing tests how far the two crystals would react in time, or whether this interface could be grown. Other faces, endings or oxygen contents can give very different values."], "caution": "Some of these results are doubtful; see the notes after them.", "substrate": {"formula": "FeF2", "space_group": "P4_2/mnm", "lattice_lengths_A": [4.618, 4.618, 3.331], "face": "(001)", "cells_in_the_ending": 1, "outer_planes_before_relaxing": "FeF₂, FeF₂ at 1.7 Å", "on_the_relaxed_bare_face": "each element's outermost atom lies at a depth of 0.0 Å for F and 0.2 Å for Fe", "space_group_note": "The group is that without the spins. The cell was relaxed in a magnetic order of lower symmetry.", "hse06_gap_eV": 3.71, "r2scan_rvv10_gap_without_spin_orbit_coupling_eV": 1.29, "spin_orbit_coupling_included": false, "bare_ionisation_energy_eV": 5.39, "bare_electron_affinity_eV": 1.68}, "film": {"formula": "YSi2", "space_group": "I4_1/amd", "lattice_lengths_A": [3.953, 3.953, 14.593], "face": "(001)", "cells_in_the_ending": 1, "outer_planes_before_relaxing": "Si, Y at 1.2 Å, Si at 2.4 Å", "on_the_relaxed_bare_face": "each element's outermost atom lies at a depth of 0.0 Å for Si and 1.1 Å for Y", "note": "The lattice lengths are the unstrained crystal's, and the bare levels the strained film's.", "bare_work_function_eV": 4.64}, "fit": "5 cells of YSi₂(001) on 4 of FeF₂(001), with [120] along [100], in 85.3 Å² and 228 atoms; the film is strained by +4.5% and +4.5% in the plane and −7.0% along its normal", "values": {"electron_barrier_eV": 2.08, "hole_barrier_eV": 1.63, "work_of_separation_J_per_m2": 0.94, "shortest_distance_across_A": 2.23, "interface_dipole_eV": 0.88}, "standard_errors": {}, "definitions": {"electron_barrier_eV": "The substrate's conduction edge less the Fermi level.", "hole_barrier_eV": "The Fermi level less the substrate's valence edge.", "work_of_separation_J_per_m2": "The energy to part the interface into two relaxed slabs, with the film still strained.", "shortest_distance_across_A": "The shortest distance between an atom of the substrate and one of the film.", "interface_dipole_eV": "How far joining raises the film's levels against the substrate's, from where a common vacuum level puts them."}, "search": ["the learned potential PET-MAD, with D3's dispersion, relaxed 32 placings, and has a work of separation of 0.94 J/m² for this one", "FeF₂ ends, before relaxing and in one cell of its face, in FeF₂, FeF₂ at 1.7 Å", "YSi₂ ends, before relaxing and in one cell of its face, in Si, Y at 1.2 Å, Si at 2.4 Å", "the potential has no spin, and was given Zn in place of Fe"], "other_endings": [], "bonding": "shortest distance across 2.23 Å (Y–F, the film's atom first); contacts within 1.17 times their covalent radii and 0.7 Å of both atoms' shortest: Y–F 4.7 per nm² at 2.23–2.32 Å, Si–Fe 5.9 per nm² at 2.41–2.60 Å, Y–Fe 1.2 per nm² at 2.92 Å", "magnetism": ["bulk FeF₂ is antiferromagnetic, with 3.7 µB on Fe, which came lowest from 7 collinear starts in VASP's r²SCAN before it was relaxed; longer and non-collinear orders weren't tried, and the real crystal's may differ", "in our DFT code's spheres, which differ from VASP's, its magnetic atoms nearest the interface have 3.2 to 3.3 µB on Fe, against 3.2 µB on Fe at the bare face; inside the slab they have 3.4 µB on Fe", "FeF₂'s cells are counted as magnetic ones, and its slab's moments needn't cancel", "with spins started as in the bulk, the joined cell has −0.6 µB, and its parts 0.0"], "moments_of_the_structures_atoms_bohr_magnetons": [-3.17, -0.04, -0.04, 3.35, -0.03, -0.03, -3.39, 0.01, 0.01, 3.38, -0.01, -0.01, -3.38, 0.0, 0.0, 3.38, -0.0, -0.0, -3.38, 0.0, 0.0, 3.38, -0.0, -0.0, -3.38, 0.0, 0.0, 3.38, -0.01, -0.01, -3.41, 0.01, -0.0, 3.39, -0.01, -0.02, -3.41, 0.02, -0.04, 3.31, 0.01, 0.02, -3.17, -0.04, -0.04, 3.35, -0.03, -0.03, -3.39, 0.01, 0.01, 3.38, -0.01, -0.01, -3.38, 0.0, 0.0, 3.38, -0.0, -0.0, -3.38, 0.0, 0.0, 3.38, -0.0, -0.0, -3.38, 0.0, 0.0, 3.39, -0.0, -0.0, -3.41, 0.0, 0.0, 3.41, -0.02, -0.01, -3.33, -0.0, 0.0, 3.19, 0.02, 0.08, -3.17, -0.04, -0.04, 3.35, -0.03, -0.03, -3.39, 0.01, 0.01, 3.38, -0.01, -0.01, -3.38, 0.0, 0.0, 3.38, -0.0, -0.0, -3.38, 0.0, 0.0, 3.38, -0.0, -0.0, -3.38, 0.0, 0.0, 3.38, -0.0, -0.0, -3.39, 0.01, 0.0, 3.46, 0.01, -0.0, -3.33, 0.0, -0.01, 3.24, 0.06, 0.04, -3.17, -0.04, -0.04, 3.35, -0.03, -0.03, -3.39, 0.01, 0.01, 3.38, -0.01, -0.01, -3.38, 0.0, 0.0, 3.38, -0.0, -0.0, -3.38, 0.0, 0.0, 3.38, -0.0, -0.0, -3.38, 0.0, 0.0, 3.38, -0.01, -0.0, -3.38, -0.0, 0.01, 3.38, -0.0, -0.01, -3.49, 0.01, 0.03, 3.21, 0.0, -0.0, 0.0, -0.0, -0.0, -0.0, 0.0, -0.0, 0.0, 0.01, 0.0, -0.0, 0.0, 0.01, -0.0, 0.0, 0.0, 0.0, 0.0, 0.0, 0.0, 0.0, 0.0, 0.01, 0.01, 0.01, -0.0, -0.0, -0.0, 0.0, -0.0, 0.0, 0.0, 0.01, 0.0, 0.0, 0.01, 0.0, -0.0, 0.0, -0.0, -0.0, 0.0, 0.0, 0.0, 0.01, 0.01, 0.01, -0.01, 0.01, -0.0, 0.0, -0.0, -0.0, 0.0, 0.0, 0.0, 0.0, 0.0, 0.01, -0.0, 0.01], "structure": {"cell_A": [[9.237, 0.0, 0.0], [0.0, 9.237, 0.0], [0.0, 0.0, 50.4]], "symbols": "Fe F F Fe F F Fe F F Fe F F Fe F F Fe F F Fe F F Fe F F Fe F F Fe F F Fe F F Fe F F Fe F F Fe F F Fe F F Fe F F Fe F F Fe F F Fe F F Fe F F Fe F F Fe F F Fe F F Fe F F Fe F F Fe F F Fe F F Fe F F Fe F F Fe F F Fe F F Fe F F Fe F F Fe F F Fe F F Fe F F Fe F F Fe F F Fe F F Fe F F Fe F F Fe F F Fe F F Fe F F Fe F F Fe F F Fe F F Fe F F Fe F F Fe F F Fe F F Fe F F Fe F F Fe F F Fe F F Fe F F Si Y Si Si Y Si Si Y Si Si Y Si Si Y Si Si Y Si Si Y Si Si Y Si Si Y Si Si Y Si Si Y Si Si Y Si Si Y Si Si Y Si Si Y Si Si Y Si Si Y Si Si Y Si Si Y Si Si Y Si", "substrate_atoms": 168, "positions_from_the_learned_potential_A": [[2.31, 2.31, 7.56], [3.61, 1.0, 7.34], [1.01, 3.61, 7.34], [9.24, 0.0, 8.84], [3.25, 3.24, 9.04], [1.37, 1.37, 9.04], [2.31, 2.31, 10.6], [3.71, 0.91, 10.52], [0.91, 3.72, 10.52], [0.0, 0.0, 12.12], [3.23, 3.23, 12.12], [1.39, 1.39, 12.12], [2.31, 2.31, 13.79], [3.7, 0.92, 13.79], [0.92, 3.7, 13.79], [0.0, 0.0, 15.45], [3.23, 3.23, 15.45], [1.39, 1.39, 15.45], [2.31, 2.31, 17.12], [3.7, 0.92, 17.12], [0.92, 3.7, 17.12], [0.0, 0.0, 18.78], [3.23, 3.23, 18.78], [1.39, 1.39, 18.78], [2.31, 2.31, 20.45], [3.7, 0.92, 20.45], [0.92, 3.7, 20.45], [0.0, 0.0, 22.11], [3.23, 3.23, 22.11], [1.39, 1.39, 22.11], [2.31, 2.31, 23.78], [3.7, 0.92, 23.78], [0.92, 3.7, 23.78], [9.21, 9.21, 25.3], [3.22, 3.22, 25.36], [1.4, 1.37, 25.34], [2.27, 2.29, 26.86], [3.77, 0.95, 26.96], [0.89, 3.75, 27.06], [9.13, 9.12, 28.43], [3.15, 3.02, 28.52], [1.57, 1.14, 28.44], [2.31, 6.93, 7.56], [3.61, 5.62, 7.34], [1.01, 8.23, 7.34], [9.24, 4.62, 8.84], [3.25, 7.86, 9.04], [1.37, 5.99, 9.04], [2.31, 6.93, 10.6], [3.71, 5.53, 10.52], [0.91, 8.33, 10.52], [0.0, 4.62, 12.12], [3.23, 7.85, 12.12], [1.39, 6.01, 12.12], [2.31, 6.93, 13.79], [3.7, 5.54, 13.79], [0.92, 8.32, 13.79], [0.0, 4.62, 15.45], [3.23, 7.85, 15.45], [1.39, 6.01, 15.45], [2.31, 6.93, 17.12], [3.7, 5.54, 17.12], [0.92, 8.32, 17.12], [0.0, 4.62, 18.78], [3.23, 7.85, 18.78], [1.39, 6.01, 18.78], [2.31, 6.93, 20.45], [3.7, 5.54, 20.45], [0.92, 8.32, 20.45], [0.0, 4.62, 22.11], [3.23, 7.85, 22.11], [1.39, 6.01, 22.11], [2.31, 6.93, 23.78], [3.7, 5.54, 23.78], [0.92, 8.32, 23.78], [9.24, 4.64, 25.36], [3.24, 7.84, 25.33], [1.43, 5.97, 25.38], [2.38, 6.92, 26.84], [3.55, 5.33, 27.06], [0.9, 8.25, 26.86], [0.28, 4.92, 28.62], [3.14, 7.5, 28.55], [0.61, 7.44, 29.31], [6.93, 2.31, 7.56], [8.23, 1.0, 7.34], [5.63, 3.61, 7.34], [4.62, 0.0, 8.84], [7.87, 3.24, 9.04], [5.99, 1.37, 9.04], [6.93, 2.31, 10.6], [8.33, 0.91, 10.52], [5.53, 3.72, 10.52], [4.62, 0.0, 12.12], [7.85, 3.23, 12.12], [6.01, 1.39, 12.12], [6.93, 2.31, 13.79], [8.32, 0.92, 13.79], [5.54, 3.7, 13.79], [4.62, 0.0, 15.45], [7.85, 3.23, 15.45], [6.01, 1.39, 15.45], [6.93, 2.31, 17.12], [8.32, 0.92, 17.12], [5.54, 3.7, 17.12], [4.62, 0.0, 18.78], [7.85, 3.23, 18.78], [6.01, 1.39, 18.78], [6.93, 2.31, 20.45], [8.32, 0.92, 20.45], [5.54, 3.7, 20.45], [4.62, 0.0, 22.11], [7.85, 3.23, 22.11], [6.01, 1.39, 22.11], [6.93, 2.31, 23.78], [8.32, 0.92, 23.78], [5.54, 3.7, 23.78], [4.63, 0.02, 25.31], [7.82, 3.3, 25.43], [6.08, 1.37, 25.38], [6.97, 2.31, 26.94], [8.51, 1.08, 26.93], [5.52, 3.66, 26.98], [4.8, 0.13, 28.5], [7.89, 3.84, 29.05], [6.25, 1.4, 28.49], [6.93, 6.93, 7.56], [8.23, 5.62, 7.34], [5.63, 8.23, 7.34], [4.62, 4.62, 8.84], [7.87, 7.86, 9.04], [5.99, 5.99, 9.04], [6.93, 6.93, 10.6], [8.33, 5.53, 10.52], [5.53, 8.33, 10.52], [4.62, 4.62, 12.12], [7.85, 7.85, 12.12], [6.01, 6.01, 12.12], [6.93, 6.93, 13.79], [8.32, 5.54, 13.79], [5.54, 8.32, 13.79], [4.62, 4.62, 15.45], [7.85, 7.85, 15.45], [6.01, 6.01, 15.45], [6.93, 6.93, 17.12], [8.32, 5.54, 17.12], [5.54, 8.32, 17.12], [4.62, 4.62, 18.78], [7.85, 7.85, 18.78], [6.01, 6.01, 18.78], [6.93, 6.93, 20.45], [8.32, 5.54, 20.45], [5.54, 8.32, 20.45], [4.62, 4.62, 22.11], [7.85, 7.85, 22.11], [6.01, 6.01, 22.11], [6.93, 6.93, 23.78], [8.32, 5.54, 23.78], [5.54, 8.32, 23.78], [4.61, 4.61, 25.35], [7.77, 7.85, 25.4], [6.03, 5.96, 25.41], [6.85, 6.9, 26.99], [8.55, 5.72, 27.11], [5.33, 8.27, 26.94], [4.69, 4.46, 28.61], [7.47, 8.15, 28.35], [5.82, 6.0, 28.43], [8.87, 5.92, 43.06], [2.41, 6.85, 42.0], [8.88, 5.93, 40.78], [0.56, 7.78, 39.62], [1.48, 5.01, 38.47], [0.56, 7.77, 37.34], [2.41, 6.85, 36.25], [8.88, 5.93, 35.12], [2.42, 6.93, 33.9], [1.39, 5.04, 32.77], [0.56, 7.75, 31.43], [8.76, 1.22, 30.64], [1.48, 0.38, 43.06], [4.25, 1.31, 42.0], [1.49, 0.39, 40.78], [2.41, 2.24, 39.62], [3.33, 8.7, 38.47], [2.41, 2.23, 37.34], [4.26, 1.31, 36.25], [1.51, 0.39, 35.1], [4.2, 1.3, 33.96], [3.33, 8.79, 32.62], [2.46, 1.85, 30.32], [1.81, 4.82, 30.53], [5.17, 7.77, 43.06], [7.95, 8.69, 42.0], [5.19, 7.78, 40.78], [6.11, 0.39, 39.62], [7.03, 6.85, 38.47], [6.1, 0.38, 37.34], [7.95, 8.7, 36.25], [5.17, 7.78, 35.1], [7.95, 8.67, 33.99], [7.07, 6.8, 32.87], [6.1, 0.29, 31.58], [5.25, 3.02, 30.64], [7.02, 2.23, 43.06], [0.56, 3.15, 42.0], [7.03, 2.23, 40.78], [7.95, 4.08, 39.62], [8.87, 1.31, 38.47], [7.95, 4.08, 37.34], [0.56, 3.16, 36.25], [7.03, 2.22, 35.12], [0.58, 3.15, 33.96], [8.9, 1.26, 32.87], [7.94, 3.99, 31.24], [6.97, 6.79, 30.61], [3.33, 4.08, 43.06], [6.1, 5.0, 42.0], [3.34, 4.08, 40.78], [4.26, 5.93, 39.62], [5.18, 3.16, 38.47], [4.26, 5.92, 37.34], [6.1, 5.0, 36.25], [3.3, 4.09, 35.11], [6.17, 4.97, 34.0], [5.14, 3.18, 32.88], [4.32, 5.87, 31.76], [3.38, 8.2, 30.21]], "relaxed_positions_A": [[2.31, 2.31, 7.56], [3.61, 1.0, 7.34], [1.01, 3.61, 7.34], [9.24, 0.0, 8.84], [3.25, 3.24, 9.04], [1.37, 1.37, 9.04], [2.31, 2.31, 10.6], [3.71, 0.91, 10.52], [0.91, 3.72, 10.52], [0.0, 0.0, 12.12], [3.23, 3.23, 12.12], [1.39, 1.39, 12.12], [2.31, 2.31, 13.79], [3.7, 0.92, 13.79], [0.92, 3.7, 13.79], [0.0, 0.0, 15.45], [3.23, 3.23, 15.45], [1.39, 1.39, 15.45], [2.31, 2.31, 17.12], [3.7, 0.92, 17.12], [0.92, 3.7, 17.12], [0.0, 0.0, 18.78], [3.23, 3.23, 18.78], [1.39, 1.39, 18.78], [2.31, 2.31, 20.45], [3.7, 0.92, 20.45], [0.92, 3.7, 20.45], [0.0, 0.0, 22.11], [3.23, 3.23, 22.11], [1.39, 1.39, 22.11], [2.31, 2.31, 23.78], [3.7, 0.92, 23.78], [0.92, 3.7, 23.78], [9.17, 9.24, 25.43], [3.27, 3.16, 25.37], [1.38, 1.33, 25.34], [2.25, 2.27, 26.95], [3.71, 0.91, 27.01], [0.94, 3.65, 27.0], [9.27, 9.21, 28.71], [3.17, 3.02, 28.6], [1.63, 1.15, 28.56], [2.31, 6.93, 7.56], [3.61, 5.62, 7.34], [1.01, 8.23, 7.34], [9.24, 4.62, 8.84], [3.25, 7.86, 9.04], [1.37, 5.99, 9.04], [2.31, 6.93, 10.6], [3.71, 5.53, 10.52], [0.91, 8.33, 10.52], [0.0, 4.62, 12.12], [3.23, 7.85, 12.12], [1.39, 6.01, 12.12], [2.31, 6.93, 13.79], [3.7, 5.54, 13.79], [0.92, 8.32, 13.79], [0.0, 4.62, 15.45], [3.23, 7.85, 15.45], [1.39, 6.01, 15.45], [2.31, 6.93, 17.12], [3.7, 5.54, 17.12], [0.92, 8.32, 17.12], [0.0, 4.62, 18.78], [3.23, 7.85, 18.78], [1.39, 6.01, 18.78], [2.31, 6.93, 20.45], [3.7, 5.54, 20.45], [0.92, 8.32, 20.45], [0.0, 4.62, 22.11], [3.23, 7.85, 22.11], [1.39, 6.01, 22.11], [2.31, 6.93, 23.78], [3.7, 5.54, 23.78], [0.92, 8.32, 23.78], [9.21, 4.61, 25.52], [3.25, 7.83, 25.37], [1.34, 6.01, 25.37], [2.29, 6.9, 26.98], [3.41, 5.29, 27.09], [0.96, 8.33, 26.95], [-0.3, 5.62, 29.29], [3.41, 7.63, 28.38], [0.76, 7.4, 29.34], [6.93, 2.31, 7.56], [8.23, 1.0, 7.34], [5.63, 3.61, 7.34], [4.62, 0.0, 8.84], [7.87, 3.24, 9.04], [5.99, 1.37, 9.04], [6.93, 2.31, 10.6], [8.33, 0.91, 10.52], [5.53, 3.72, 10.52], [4.62, 0.0, 12.12], [7.85, 3.23, 12.12], [6.01, 1.39, 12.12], [6.93, 2.31, 13.79], [8.32, 0.92, 13.79], [5.54, 3.7, 13.79], [4.62, 0.0, 15.45], [7.85, 3.23, 15.45], [6.01, 1.39, 15.45], [6.93, 2.31, 17.12], [8.32, 0.92, 17.12], [5.54, 3.7, 17.12], [4.62, 0.0, 18.78], [7.85, 3.23, 18.78], [6.01, 1.39, 18.78], [6.93, 2.31, 20.45], [8.32, 0.92, 20.45], [5.54, 3.7, 20.45], [4.62, 0.0, 22.11], [7.85, 3.23, 22.11], [6.01, 1.39, 22.11], [6.93, 2.31, 23.78], [8.32, 0.92, 23.78], [5.54, 3.7, 23.78], [4.62, 0.04, 25.4], [7.76, 3.31, 25.48], [6.07, 1.38, 25.46], [6.91, 2.31, 27.21], [8.49, 1.18, 27.09], [5.46, 3.57, 27.17], [4.64, -0.15, 28.67], [8.01, 3.87, 29.22], [6.07, 1.11, 28.66], [6.93, 6.93, 7.56], [8.23, 5.62, 7.34], [5.63, 8.23, 7.34], [4.62, 4.62, 8.84], [7.87, 7.86, 9.04], [5.99, 5.99, 9.04], [6.93, 6.93, 10.6], [8.33, 5.53, 10.52], [5.53, 8.33, 10.52], [4.62, 4.62, 12.12], [7.85, 7.85, 12.12], [6.01, 6.01, 12.12], [6.93, 6.93, 13.79], [8.32, 5.54, 13.79], [5.54, 8.32, 13.79], [4.62, 4.62, 15.45], [7.85, 7.85, 15.45], [6.01, 6.01, 15.45], [6.93, 6.93, 17.12], [8.32, 5.54, 17.12], [5.54, 8.32, 17.12], [4.62, 4.62, 18.78], [7.85, 7.85, 18.78], [6.01, 6.01, 18.78], [6.93, 6.93, 20.45], [8.32, 5.54, 20.45], [5.54, 8.32, 20.45], [4.62, 4.62, 22.11], [7.85, 7.85, 22.11], [6.01, 6.01, 22.11], [6.93, 6.93, 23.78], [8.32, 5.54, 23.78], [5.54, 8.32, 23.78], [4.61, 4.57, 25.5], [7.8, 7.84, 25.44], [6.02, 5.92, 25.45], [6.85, 6.86, 27.08], [8.48, 5.67, 27.24], [5.46, 8.29, 26.92], [4.4, 4.57, 28.94], [7.75, 8.16, 28.19], [5.66, 5.89, 28.3], [8.98, 5.86, 43.17], [2.52, 6.79, 42.11], [8.99, 5.87, 40.9], [0.68, 7.72, 39.74], [1.6, 4.94, 38.58], [0.67, 7.71, 37.46], [2.52, 6.79, 36.37], [9.0, 5.88, 35.22], [2.52, 6.79, 34.07], [1.6, 4.91, 32.92], [0.7, 7.67, 31.64], [8.75, 1.19, 30.73], [1.59, 0.32, 43.17], [4.37, 1.24, 42.11], [1.6, 0.33, 40.9], [2.52, 2.17, 39.74], [3.44, 8.64, 38.58], [2.52, 2.17, 37.46], [4.37, 1.25, 36.37], [1.6, 0.31, 35.26], [4.34, 1.32, 34.1], [3.42, 8.73, 33.02], [2.44, 2.03, 30.47], [1.74, 4.92, 30.63], [5.29, 7.71, 43.17], [8.06, 8.63, 42.11], [5.3, 7.71, 40.9], [6.22, 0.33, 39.74], [7.14, 6.79, 38.58], [6.21, 0.32, 37.46], [8.06, 8.64, 36.37], [5.3, 7.7, 35.25], [8.05, 8.66, 34.09], [7.2, 6.77, 32.95], [6.16, 0.33, 31.8], [5.3, 3.08, 30.73], [7.13, 2.17, 43.17], [0.67, 3.09, 42.11], [7.15, 2.17, 40.9], [8.06, 4.02, 39.74], [8.98, 1.25, 38.58], [8.06, 4.01, 37.46], [0.67, 3.09, 36.37], [7.16, 2.18, 35.24], [0.7, 3.07, 34.07], [9.13, 1.16, 32.95], [8.03, 3.93, 31.49], [7.07, 6.77, 30.7], [3.44, 4.01, 43.17], [6.21, 4.94, 42.11], [3.45, 4.02, 40.9], [4.37, 5.87, 39.74], [5.29, 3.1, 38.58], [4.37, 5.86, 37.46], [6.22, 4.94, 36.37], [3.42, 4.03, 35.25], [6.29, 4.93, 34.09], [5.22, 3.17, 32.98], [4.4, 5.88, 31.88], [3.44, 8.54, 30.79]], "largest_force_eV_per_A": 0.061}, "notes_on_the_results": {"warnings": ["The slab of FeF₂ carries a field, by which its levels are put 0.31 eV higher at the interface than in its middle. The values are less sure for that.", "FeF₂'s d shells can be filled in several ways of nearly equal energy, and no lower one was sought, in the bulk or in a slab. Its gap and the work are less sure for that.", "The joined cell has rearranged, moving an atom of F in FeF₂ by 1.6 Å and an atom of Y in YSi₂ by 1.4 Å, and another search could end elsewhere.", "The crystals have begun to react or mix, and the values include that. These atoms have lost at least half of their shortest bonds to their own crystal, and are bonded to the other: 1 F of FeF₂ (from Fe to Y)."]}, "run_times": ["structure search with the learned potential PET-MAD and D3 (228 atoms): 601 s on 16 vCPUs (AMD EPYC).", "r²SCAN+rVV10 potentials and edges of a bulk crystal in our DFT code (6 atoms): 6 s on 16 vCPUs (AMD EPYC).", "HSE06 band edges of a bulk crystal in our DFT code (6 atoms): 11 s on 16 vCPUs (AMD EPYC).", "r²SCAN+rVV10 relaxation of a slab in our DFT code, 5 runs (60 to 228 atoms): 73 to 4,128 s each on 16 vCPUs (Intel Xeon).", "r²SCAN+rVV10 single point of a slab in our DFT code, 3 runs (60 to 228 atoms): 14 to 904 s each on 16 vCPUs (Intel Xeon)."]}